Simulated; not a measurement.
{"subject": "The ideal tensile strength of the Σ3 (111)[1-10] symmetric tilt boundary of Cu (fcc)", "series": ["Tensile strength of grain boundaries in Cu (fcc): symmetric tilt about [1-10]", "Tensile strength of grain boundaries in Cu (fcc): symmetric tilt about [11-2]", "Tensile strength of grain boundaries in Cu (fcc): twist on (111)", "Tensile strength of grain boundaries in Cu (fcc): the misorientation of the (111) twin, on other planes through [1-10]", "Tensile strength of the Σ3 (111)[1-10] symmetric tilt boundary in fcc crystals"], "method": "Plane-wave PAW DFT in VASP 6.6.1 (our patched build, which its runs name), at 0 K, without vibrations or spin–orbit coupling. A periodic bicrystal is stretched along its boundaries' normal, with its width held at the bulk's and no shear strain, and its atoms are relaxed at each step. The strength is the highest normal stress on that path. r²SCAN, PBEsol and RPBE each have a path of their own, on their own lattice and with their own random shaking. The cell is too small for a crack or a dislocation to start locally, so this is an ideal strength, far above a real one. The cell has 12 sites, is 2.5 Å across at its narrowest, and has two equivalent boundaries about 12 Å apart. Their starting form was proposed by a search on potentials, relaxed by DFT in our DFT code, and scaled to VASP's lattice. Strains count from that clean cell's height. The steps are of 3% strain, until the stress has fallen by a fifth, or for three steps after its highest. Two more, of 1.5% and 0.75%, then start from the highest point so far. Each step's start is shaken by 0.02 Å, and relaxed without symmetry, by an optimiser of ours, to 0.008 eV/Å, or until its stress is 30% under the highest. So a stress that is marked as not fully relaxed shows only where we stopped, and might have fallen to nothing. No test for saddles follows, and the highest point usually lies slightly past an instability. The perfect crystal is stretched along the same direction, but unshaken and in its smallest cell, so no slip or longer wave can lower its strength. The datasets are Cu, the cutoff is 450 eV, and the Gaussian smearing is 0.15 eV. The bicrystal's mesh is 13×13×1. Stresses are corrected for the basis's own (Pulay) stress, which was found from the bulk's energies, and is +0.9 GPa in r²SCAN. The k-points that are listed for the lattice's runs are counted before the crystal's symmetry reduced them. The paths have no spin.", "known_errors": "In our tests, other shaking and a finer k-mesh changed 15 strengths of six boundaries by a median 2%, but one by over 10% (Cu with Bi), and moved Cu's stresses before the peak by up to 9% of its strength, and Al's by about 5%. Merely rerunning an Ir boundary that rearranges changed its strength by up to 12%. Doubling the cell's narrow side lowered the strength of Mo's Σ5 (310) by 11%, and made the Σ3 (111) of Mo and W give way sooner too, but didn't change that of NiAl's Σ5 (310). A second code, our DFT code, with the unstretched cell's height and shear relaxed, gave seven r²SCAN strengths from 5% lower to 0.5% higher. ", "lab_check": "Ideal strengths of grain boundaries have no lab check, as real ones fail from flaws at far lower stresses.", "the_perfect_crystal": {"strain_percent_and_stress_GPa": {"r²SCAN": [[0.0, 0.1], [3.0, 7.1], [6.0, 12.8], [9.0, 17.2], [12.0, 20.5], [15.0, 22.8], [18.0, 24.2], [21.0, 24.8], [21.75, 24.8], [22.5, 24.8], [24.0, 24.6], [27.0, 23.8], [30.0, 22.5]], "PBEsol": [[0.0, 0.1], [3.0, 7.4], [6.0, 13.2], [9.0, 17.8], [12.0, 21.2], [15.0, 23.6], [18.0, 25.1], [21.0, 25.9], [24.0, 25.9], [24.75, 25.8], [25.5, 25.7], [27.0, 25.3], [30.0, 24.2], [33.0, 22.8]], "RPBE": [[0.0, 0.0], [3.0, 5.4], [6.0, 9.6], [9.0, 13.0], [12.0, 15.6], [15.0, 17.3], [18.0, 18.4], [21.0, 18.8], [21.75, 18.8], [22.5, 18.8], [24.0, 18.7], [27.0, 18.0], [30.0, 17.0]]}, "strength_GPa": {"r²SCAN": 24.8, "PBEsol": 25.9, "RPBE": 18.8}, "r²SCAN_at_the_highest_stress": {"mean_sideways_stress_GPa": 9.3, "shear_stress_on_the_plane_GPa": 0.0}}, "the_boundary": {"strain_percent_and_stress_GPa": {"r²SCAN": [[0.0, -1.2], [3.0, 7.1], [6.0, 13.2], [9.0, 17.5], [12.0, 20.6], [15.0, 22.9], [18.0, 24.5], [18.75, 24.7], [19.5, 16.6, "not fully relaxed"], [21.0, 16.8, "not fully relaxed"]], "PBEsol": [[0.0, -1.2], [3.0, 7.3], [6.0, 13.6], [9.0, 18.1], [12.0, 21.3], [15.0, 23.7], [18.0, 25.4], [19.5, 26.0], [20.25, 14.9, "not fully relaxed"], [21.0, 17.5, "not fully relaxed"]], "RPBE": [[0.0, -1.0], [3.0, 5.3], [6.0, 9.9], [9.0, 13.1], [12.0, 15.6], [15.0, 17.4], [18.0, 18.6], [18.75, 18.8], [19.5, 12.9, "not fully relaxed"], [21.0, 11.2, "not fully relaxed"]]}, "strength_GPa": {"r²SCAN": 24.7, "PBEsol": 26.0, "RPBE": 18.8}, "r²SCAN_at_the_highest_stress": {"mean_sideways_stress_GPa": 8.6, "shear_stress_on_the_plane_GPa": 0.0}, "r²SCAN_structures": {"most_stretched_bond": {"atoms": "Cu–Cu", "length_A": {"at_0_percent": 2.54, "at_the_highest_stress": 2.92}, "its_nearer_atom_from_a_boundary_A": 0.0}, "roomiest_hole": {"at_0_percent": {"radius_to_the_nearest_nucleus_A": 1.7, "that_atom's_first_distance_from_a_boundary_A": 0}, "at_the_highest_stress": {"radius_to_the_nearest_nucleus_A": 1.9, "that_atom's_first_distance_from_a_boundary_A": 4}, "at_21_percent_not_fully_relaxed": {"radius_to_the_nearest_nucleus_A": 2.4, "that_atom's_first_distance_from_a_boundary_A": 2}}, "largest_sideways_slip_between_neighbours_A": {"at_the_highest_stress": 0.0, "at_21_percent_not_fully_relaxed": 0.3}}}, "result": {"strength_GPa": {"r²SCAN": 24.7, "PBEsol": 26.0, "RPBE": 18.8}, "change_from_the_perfect_crystal_percent": {"r²SCAN": -0.3, "PBEsol": 0.2, "RPBE": -0.2}, "agreement": "The methods span 28% of the highest strength. In r²SCAN, PBEsol and RPBE it's within 10% of the perfect crystal, which is too close to tell."}, "structure": {"about": "The bicrystal at its highest stress, relaxed in r²SCAN, in Cartesian Å. Its boundaries began near 0.5 and 0.0 of its height.", "cell": [[2.533, 0.0, 0.0], [1.267, 2.194, 0.0], [0.0, 0.0, 29.475]], "atoms": ["Cu 1.27 0.02 0.02", "Cu 1.28 1.48 2.47", "Cu 2.55 0.72 4.89", "Cu 1.29 0.00 7.36", "Cu 1.29 1.44 9.80", "Cu 2.54 0.70 12.24", "Cu 1.26 -0.04 14.72", "Cu 2.52 0.70 17.19", "Cu 1.25 1.44 19.63", "Cu 1.24 0.00 22.09", "Cu 2.51 0.74 24.54", "Cu 1.26 1.48 26.98"]}, "run_times": ["r²SCAN stresses of the perfect crystal, for its lattice, in VASP (1 atoms): 138 s on 16 vCPUs (AMD EPYC).", "PBEsol stresses of the perfect crystal, for its lattice, in VASP (1 atoms): 50 s on 16 vCPUs (AMD EPYC).", "RPBE stresses of the perfect crystal, for its lattice, in VASP (1 atoms): 86 s on 16 vCPUs (AMD EPYC).", "r²SCAN relaxation in VASP, 23 runs (1 to 12 atoms): 145 to 2,066 s each on 16 vCPUs (AMD EPYC, Intel Xeon).", "PBEsol relaxation in VASP, 24 runs (1 to 12 atoms): 38 to 888 s each on 16 vCPUs (AMD EPYC, Intel Xeon).", "RPBE relaxation in VASP, 23 runs (1 to 12 atoms): 47 to 665 s each on 16 vCPUs (AMD EPYC, Intel Xeon)."]}